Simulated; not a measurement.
{"formula": "Li3Ta3TeO12", "space_group": "P1", "property": "orbital make-up of the electronic states", "method": {"name": "r²SCAN, with Löwdin's projections of the states", "program": "our DFT code", "known_error": "In our tests on 61 crystals, our DFT code and VASP agreed within 0.05 eV on a centre and 1 point on a share nine times in ten, but another choice of orbitals often changes a share by 10 to 60% of itself, and typically moves a centre by 0.1 eV, or by 0.3 for an early metal's d and 0.7 for a metal's p."}, "notes": ["Our DFT code projects the states on free atoms' orbitals, made orthogonal by Löwdin's method, and our own script averages over energy, so counts and shares are approximate.", "A shell's centre is the mean energy of the middle 80% of its filled states, over all its element's atoms, and its marks are the means around their 10% and 90% points. Its count includes its share of the bonds, so a formally empty shell has one too.", "What a shell has below the lowest energy that is counted, as in the 2s bands of N, O and F, is left out, so its count can be short.", "Energies are from the valence-band top, and states are counted down to −12 eV, or −17 for Te 5s. A shell may have gaps between its marks, so its centre is a mean and needn't be a level. Weight in a distant band can pull a mark far out, and the centre too.", "The shares of the highest filled and the lowest empty state are means over any states that are degenerate with them. Those within 0.3 eV can differ, since a flatter band nearby can outweigh that state.", "The rest of the states lies in shells that aren't named, such as most elements' outer s, or in no orbital, as between the atoms. Most metals' empty p shells aren't projected on, so their neighbours' counts and shares take in part of that weight.", "These states are calculated without spin–orbit coupling, which would split Ta 5d and Te 5p.", "The remaining notes are on the crystal's structure and ground state.", "In a wide-gap oxide of Ti, V, Nb, Ta, Mo or W, the gap in r²SCAN is typically 0 to 15% below the measured edge of absorption, by our tests."], "values": {"filled_shells": {"Ta 5d": {"electrons_per_atom": 2.3, "centre_eV": -3.46, "lower_mark_eV": -5.3, "upper_mark_eV": -1.4}, "Te 5s": {"electrons_per_atom": 0.7, "centre_eV": -9.5, "lower_mark_eV": -9.7, "upper_mark_eV": -8.1}, "Te 5p": {"electrons_per_atom": 1.2, "centre_eV": -5.59, "lower_mark_eV": -6.2, "upper_mark_eV": -3.3}, "O 2p": {"electrons_per_atom": 5.0, "centre_eV": -2.1, "lower_mark_eV": -4.9, "upper_mark_eV": -0.4}}, "shares_within_0.3_eV_of_the_valence_band_top_percent": {"O 2p": 97, "Ta 5d": 1, "the rest": 2}, "shares_within_0.3_eV_of_the_conduction_band_bottom_percent": {"Ta 5d": 34, "O 2p": 30, "Te 5s": 24, "Te 5p": 1, "the rest": 11}, "shares_of_the_highest_filled_state_percent": {"O 2p": 98, "Ta 5d": 1, "the rest": 1}, "shares_of_the_lowest_empty_state_percent": {"Ta 5d": 35, "O 2p": 29, "Te 5s": 25, "the rest": 12}}, "structure": {"cell": {"a": 5.121, "b": 5.429, "c": 7.479, "alpha": 85.71, "beta": 89.87, "gamma": 89.92}, "sites": [["Li", "1a", 0, 0, 0], ["Li", "1a", 0.0097, 0.0105, 0.4968], ["Li", "1a", 0.5126, 0.5156, 0.4901], ["Ta", "1a", 0.0032, 0.5805, 0.7838], ["Ta", "1a", 0.0068, 0.5768, 0.2798], ["Ta", "1a", 0.5064, 0.0806, 0.2752], ["Te", "1a", 0.5084, 0.0895, 0.7823], ["O", "1a", 0.1081, 0.6089, 0.0353], ["O", "1a", 0.2023, 0.2853, 0.3536], ["O", "1a", 0.2045, 0.9081, 0.7276], ["O", "1a", 0.3136, 0.7897, 0.3561], ["O", "1a", 0.3232, 0.3966, 0.7243], ["O", "1a", 0.3799, 0.0934, 0.0276], ["O", "1a", 0.6344, 0.1084, 0.5424], ["O", "1a", 0.6897, 0.4055, 0.2498], ["O", "1a", 0.7131, 0.8069, 0.8509], ["O", "1a", 0.8099, 0.2791, 0.8529], ["O", "1a", 0.8283, 0.9168, 0.2357], ["O", "1a", 0.8862, 0.6143, 0.5409]], "relaxed_in": "r²SCAN", "starting_structure": "a guess, made by putting other elements into another crystal's structure, and relaxing or resizing it with learned potentials"}, "ground_state": {"method": "r²SCAN", "program": "our DFT code", "energy_above_hull_meV_per_atom": 1, "magnetic_order": "none"}, "run_times": {"this_property": ["Our DFT code, r²SCAN single point with density of states (19 atoms, 100 k-points, 880-point k-mesh for the density of states): 1.9 min on 16 vCPUs (Intel Xeon)."]}}